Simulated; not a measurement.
{"step": "Mo(C6H6)* → Mo(cyclo[CCHCHCHCHCH])* + H*", "abbreviations": {"C6H6": "benzene, C6H6"}, "face": "β-Mo₂N(001)", "method": "r²SCAN+rVV10 single points in two plane-wave PAW programs, our DFT code and VASP 6.6.1 (at 600 eV, mostly on its GW or hard potentials, with real-space projectors and from a rough start in RPBE), on a saddle and the minima on its two sides, as rev-vdW-DF2 made them from a learned potential's path. They share the slab of 108 atoms, the k-mesh and the smearing. Both values are without spin, so that they can be compared. rev-vdW-DF2 found no moment at the saddle, though r²SCAN may have a lower, magnetic state. The minima needn't be the lowest states of the reactants and products, and a star marks what is adsorbed. This tests the programs, and says nothing of the functional's own error.", "bonded": {"before": "Mo to 4 Mo", "top": "Mo to 4 Mo; C to 1 Mo; H to 1 Mo", "after": "Mo to 4 Mo; C to 1 Mo; H to 4 Mo"}, "top_above_the_minimum_before_it_eV": {"our DFT code": 0.787, "VASP": 0.783, "difference": "0.004 eV, 0.5% of their mean size"}, "top_above_the_minimum_after_it_eV": {"our DFT code": 0.721, "VASP": 0.72, "difference": "0.001 eV, 0.1% of their mean size"}, "run_times": ["r²SCAN+rVV10 single point on a slab in our DFT code, with a search for lower electronic states, 3 runs (121 atoms): 182 to 402 s each on 16 vCPUs (AMD EPYC, Intel Xeon)."]}